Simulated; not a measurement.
{"formula": "CaRh2Zn3", "space_group": "P6/mmm", "property": "plasma frequency and Fermi velocity", "method": {"name": "r²SCAN", "program": "The DFT code and BoltzTraP2 26.3.1", "known_error": "In our tests on 28 metals, its plasma frequencies missed the measured ones by 13% in the median and were mostly too high, most of all in the magnets Fe and FeSn, at 1.7 and 2.6 times the measured."}, "notes": ["BoltzTraP2 interpolated the bands from 1012 irreducible k-points. The sums over the Fermi surface are at 300 K, without spin–orbit coupling. The plasma frequency is Drude's, unscreened. All electrons are taken to have one mean free path λ, which isn't calculated. Correlations that make electrons heavier are left out."], "caution": "The crystal's structure or ground state is in some doubt; see the notes after the results.", "values": {"plasma_frequency_eV": 3.83, "rms_fermi_velocity_1e5_m_per_s": 5.56, "resistivity_times_mean_free_path_1e-16_ohm_m2": 20.3, "lowest_plasma_frequency_eV": 2.47, "highest_plasma_frequency_eV": 5.64, "resistivity_times_mean_free_path_along_best_axis_1e-16_ohm_m2": 10.6, "resistivity_times_mean_free_path_along_worst_axis_1e-16_ohm_m2": 37.5}, "structure": {"cell": {"a": 9.319, "c": 4.044}, "sites": [["Ca", "1a", 0, 0, 0], ["Ca", "2d", "1/3", "2/3", 0.5], ["Rh", "6l", 0.1862, 0.3724, 0], ["Zn", "3f", 0.5, 0, 0], ["Zn", "6k", 0.2949, 0, 0.5]], "relaxed_in": "r²SCAN", "starting_structure": "a guess, made by putting other elements into another crystal's structure, and relaxing or resizing it with learned potentials"}, "ground_state": {"method": "r²SCAN", "program": "dft", "energy_above_hull_meV_per_atom": 0, "magnetic_order": "none"}, "notes_on_the_results": {"notes": ["The plasma frequency is 2.47 eV in the ab plane and 5.64 along c, with a root mean square of 3.83. On their own k-mesh, these sums have 0.31 states per eV and atom at the Fermi level.", "The resistivity times λ is 37.5 × 10⁻¹⁶ Ω m² in the ab plane and 10.6 along c, with a harmonic mean of 20.3.", "The remaining notes are on the crystal's structure and ground state.", "Learned potentials relaxed some other structures of this formula and put them higher, and DFT didn't calculate them, so one may still be lower."]}, "run_times": {"this_property": ["r²SCAN single point with band energies, 9 runs (18 atoms, 250 k-points): from 15 s (bands at 35 k-points) to 1.8 min (bands at 1,012 k-points) on 16 vCPUs, summing to 7.2 min.", "BoltzTraP2, band interpolation and Boltzmann transport, 5 runs (18 atoms, 9 bands): from 4 s (35 irreducible k-points) to 14 s (1,012 irreducible k-points) on 4 vCPUs (Intel Xeon), summing to 32 s.", "Together these used 2.0 vCPU-hours."]}}